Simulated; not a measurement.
{"film": "amorphous InGaZnO₄ (cooled at 270 K/ps)", "defect": "one H in an oxygen vacancy", "series": "Single H atoms in oxygen vacancies in amorphous InGaZnO₄ (cooled at 270 K/ps), from site to site", "method": "Plane-wave PAW DFT in our DFT code, at the one k-point (¼, ¼, ¼) and at the film's own fixed lattice. r²SCAN found the structures, with the middle of a smooth cutoff at 330 eV in the searches and then at 540 eV. HSE06, DD-PBE0 and HISS are single points at those structures, at 510 eV. DD-PBE0 has 1/ε∞ = 0.279 of exact exchange, by the film's calculated ε∞, and HISS is a double range-separated hybrid. An even number of electrons was relaxed without spin, and then tested for a lower magnetic state in r²SCAN, but in the hybrids only at saddles with a narrow gap. \"HSE06, relaxed\" is no single point, but has each structure converged again in HSE06. At each charge DFT relaxed starting structures about the site, and for a full shell that stayed there a learned potential proposed more. The lowest form at the site was taken, which needn't be the lowest in the cell. Where hops were searched, it then settled, step by step, into any lower minimum that it reaches with its electrons kept, either over less than 0.2 eV or, if that minimum is no hop away, by a way no higher than its lowest hop. Values are for the settled form unless they say otherwise. Only forms with the H on metal were searched, and a hydroxyl beside trapped electrons may lie lower. Further electrons count as the defect's if a metal within 4.2 Å of the H has a good share of them, so their trap may be a new bond beside it. Some starts at −1 moved metals or an O by 1 to 3 Å to make room for one, and how fast such a form arises is unknown. The learned potential followed up only the first round of those starts, and only where that gave a new or lower form. A hop moves an O or H by over 1.5 Å to another site, or changes what an H is bonded to. It keeps any trapped electrons at every minimum and saddle on its way, and in r²SCAN has a barrier back of at least 0.15 eV. Its barrier is r²SCAN's highest saddle over the start, with no zero-point energy or correction for images. Where it has several, those within 0.1 eV of that one were tested too, and some lower ones, as where its prefactor is large. Its rate adds the waiting time over any of them that lengthens the wait by a quarter or more in some method. An untested one may still be the slowest. A rate is along that one way, and counts no time in any minimum but the start. A hop's end may fall further. A single hop may be undone, so these aren't the activation energies of diffusion. Climbing-image nudged elastic bands (NEBs) ran towards the likeliest neighbouring minima. A saddle was sought at each hump, and any that converged was relaxed down both sides, until saddles, or NEBs with no hump, joined the two ends, or a few rounds had run. The lowest hops found are given, with each sort of end in turn. Rates are from harmonic transition-state theory with quantum modes and no thermal expansion, times Skodje and Truhlar's tunnelling factor for a parabolic barrier. A prefactor is one saddle's rate divided by exp(−barrier/kT), so it includes the zero-point energy, which the barrier leaves out. Every method's rate has r²SCAN's prefactor, in which any other mode within 15 cm⁻¹ of zero counts as 15. The modes are the whole cell's, at the lower cutoff. Structures and charges are r²SCAN's. In, Ga and Zn count as bonded to O within 2.65, 2.35 and 2.5 Å, and to H within 2.45, 2.2 and 2.25. A bond to O is broken or made if it passes that by 0.15 Å on both sides. Coordinates are in Å from the O, the vacant site, the H or the middle of two H.", "film's_making": "The film is modelled by 8 cubic, periodic and stoichiometric cells of 168 atoms, with no surface and no hydrogen of their own. A learned potential cooled each from a melt, at 270 K/ps from 1,900 to 700 K, at no pressure. r²SCAN relaxed the cells to zero pressure, though a cube keeps a shear stress of about 1 GPa, and aged them: it put a vacancy (neutral, and +2) or a proton at each O, or a hydride beside each metal atom, relaxed, undid that and relaxed again, and kept any form that was over 0.04 eV lower with no O–O or metal–metal bond. A wider search can still find lower ones. A sputtered or ALD film isn't made so, and its structure may differ.", "known_errors": "At 34 sites r²SCAN's search was repeated with twice the effort and another seed. Of their 50 lowest barriers, 37 stayed within 0.05 eV. The rest moved by a median of 24%, and three several-fold, mostly as the defect began in another form. At the full cutoff and with opposite finite differences, 12 hops' r²SCAN prefactors moved by 0.08 of a decade (root mean square; 20%), but the harmonic approximation itself wasn't tested. Converged again in cells eight times as large, in r²SCAN at the lower cutoff, 61 barriers moved by 0.10 eV (root mean square; 12% of their mean), and most where the defect rearranges the film widely. Nine more had saddles whose filled level lay over r²SCAN's conduction edge or within 0.3 eV of it, and at least four of those ionised. Even with their electrons kept at the defect, the nine fell by 25% on average (17% in HSE06 at those structures), and two by over 75%. At the same structures, 31 r²SCAN barriers differed in VASP by 0.05 eV (root mean square; 6%). Against the RPA at the same structures, 36 barriers of defects with H were on average 12% lower in r²SCAN, and 7 to 8% in HSE06 and DD-PBE0, while HISS's scattered by 12%. For 24 of bare vacancies, the root mean square difference was 5% in HSE06 and DD-PBE0, 10% in r²SCAN and 14% in HISS.", "lab_check": "We found no measured barrier or rate that is known to be this defect's, so these values are unchecked. Models of films' anneals and transistors' drift that were built on like calculations have missed their tests against measurements.", "cell": {"atoms": "In24 Ga24 Zn24 O96", "side_Å": 12.91, "film's_density_g/cm³": 5.75}, "site": "cell 6, site 80 (In2Zn), an O that was chosen at random, apart from its cell's others", "charges": [{"charge": "+1", "start": {"vacant_O_site_in_the_perfect_film": {"its_metals_(and_how_many_O_each_has)": "Zn at 1.93 Å (4 O), In at 2.06 Å (5 O), In at 2.13 Å (6 O)", "Bader_charge_e": -1.26, "electron's_potential_energy_over_the_mean_at_O_eV": 0.93}, "hydrogen_is": "H on metal", "hydrogen": [{"nearest_O_Å": 2.616, "its_metals": "Zn at 1.72 Å (3 O), In at 1.95 Å (4 O)", "Bader_charge_e": -0.46}]}, "search": "36 relaxations at neighbouring places, 28 NEBs and 37 saddles", "hops": [{"hop": "H moves among the metals", "saddles_on_the_way": 1, "H_moves_Å": [2.9], "film's_change": {"furthest_move": "O by 1.27 Å", "move_over_0.5_Å": "3 O, 1 In and 1 Zn", "bonds_broken": "1 In–O and 2 Zn–O", "bonds_made": "2 In–O and 2 Zn–O"}, "saddle": {"its_unstable_mode_moves_most": "H", "hydrogen": [{"nearest_O_Å": 2.52, "its_metals": "In at 1.74 Å (4 O)", "Bader_charge_e": -0.32}], "atoms_within_3.5_Å_of_the_moving_H_xyz": "H 0.00 0.00 0.00; In 1.30 1.04 -0.51; O 0.15 0.17 -2.51; O 0.63 -0.04 2.47; O -2.46 -0.06 -0.75; O 2.84 -0.01 0.51; O 0.82 2.68 0.73; Zn 0.01 1.83 2.31; Zn -0.02 -3.00 -0.27; In -1.73 2.41 -0.72; O -0.97 -2.61 1.25; Zn -1.77 -0.71 -2.38; Ga 2.20 -0.90 1.97; O -1.91 2.02 1.34; O -0.84 -2.45 -1.97; In -2.76 -1.50 1.06", "imaginary_wavenumber_cm⁻¹": 108}, "end": {"hydrogen_is": "H on metal", "hydrogen": [{"nearest_O_Å": 2.368, "its_metals": "In at 1.78 Å (4 O), In at 1.94 Å (4 O)", "Bader_charge_e": -0.35}]}, "end_over_the_start_eV": {"r²SCAN": 0.84, "HSE06": 0.9, "DD-PBE0": 0.91, "HISS": 0.96, "HSE06, relaxed": 0.9}, "barrier_eV": {"r²SCAN": 1.03, "HSE06": 1.12, "DD-PBE0": 1.14, "HISS": 1.23, "HSE06, relaxed": 1.12}, "barrier's_range_across_methods": {"eV": 0.2, "percent_of_their_mean": 18}, "repeats": [{"method": "Exact exchange with RPA correlation in our DFT code, on r²SCAN's orbitals, with a screening cutoff of 200 eV and at the same k-point and structures. The program warns of so coarse a mesh, but in one InGaZnO₄ cell a 2×2×2 one moved a level and two barriers by under 0.01 eV (about 1% of a barrier).", "barrier_eV": 1.09}], "zero-point_change_eV": -0.05, "rates": {"100 °C": {"prefactor_THz": 470.0, "log10_of_the_rate_per_second": {"r²SCAN": 0.7, "HSE06": -0.5, "DD-PBE0": -0.8, "HISS": -2.0, "HSE06, relaxed": -0.5}, "range_in_decades": 2.7, "H's_rate_over_D's": 1.1}, "250 °C": {"prefactor_THz": 430.0, "log10_of_the_rate_per_second": {"r²SCAN": 4.7, "HSE06": 3.8, "DD-PBE0": 3.6, "HISS": 2.8, "HSE06, relaxed": 3.8}, "range_in_decades": 1.9, "H's_rate_over_D's": 1.1}, "400 °C": {"prefactor_THz": 420.0, "log10_of_the_rate_per_second": {"r²SCAN": 6.9, "HSE06": 6.2, "DD-PBE0": 6.1, "HISS": 5.4, "HSE06, relaxed": 6.2}, "range_in_decades": 1.5, "H's_rate_over_D's": 1.1}}}, {"hop": "from H on metal to a hydroxyl", "saddles_on_the_way": 1, "H_moves_Å": [2.5], "film's_change": {"furthest_move": "Zn by 0.73 Å", "move_over_0.5_Å": "1 Zn", "bonds_broken": "1 Zn–O"}, "saddle": {"its_unstable_mode_moves_most": "H", "hydrogen": [{"nearest_O_Å": 1.415, "next_O_Å": 2.42, "between_those_O_Å": 2.76, "nearest_O's_metals": "Zn at 1.99 Å (4 O), In at 2.16 Å (5 O), In at 2.19 Å (6 O)", "its_metals": "Zn at 1.72 Å (3 O), In at 2.32 Å (4 O), In at 2.35 Å (5 O)", "Bader_charge_e": -0.06}], "atoms_within_3.5_Å_of_the_moving_H_xyz": "H 0.00 0.00 0.00; O -0.88 -0.69 -0.87; Zn 0.66 -0.96 1.27; In 1.13 2.01 0.31; In 0.66 -0.05 -2.25; O -0.05 1.86 -1.55; Zn -1.94 0.94 -1.30; O -1.06 -1.05 2.21; O 0.99 -2.73 0.49; O -2.48 1.63 0.39; In -2.31 -2.32 -0.60", "imaginary_wavenumber_cm⁻¹": 1350}, "end": {"hydrogen_is": "a hydroxyl", "hydrogen": [{"nearest_O_Å": 0.984, "next_O_Å": 1.89, "between_those_O_Å": 2.87, "nearest_O's_metals": "Zn at 2.05 Å (4 O), In at 2.20 Å (6 O), In at 2.29 Å (5 O)", "Bader_charge_e": 0.59}], "trapped_electrons": {"of_the_highest_filled_level": "Zn with 3 O has 18% (and gains 0.44 e), In with 4 O has 18% (and gains 0.56 e), In with 5 O has 6% (and gains 0.18 e)", "closest_of_those_metals": "Zn–In at 2.91 Å, against 3.51 in the perfect film"}}, "end_over_the_start_eV": {"r²SCAN": 0.33, "HSE06": 0.28, "DD-PBE0": 0.31, "HISS": 0.47, "HSE06, relaxed": 0.28}, "barrier_eV": {"r²SCAN": 1.51, "HSE06": 1.57, "DD-PBE0": 1.61, "HISS": 1.8, "HSE06, relaxed": 1.57}, "barrier's_range_across_methods": {"eV": 0.29, "percent_of_their_mean": 18}, "zero-point_change_eV": -0.05, "rates": {"100 °C": {"prefactor_THz": 390.0, "log10_of_the_rate_per_second": {"r²SCAN": -5.8, "HSE06": -6.6, "DD-PBE0": -7.2, "HISS": -9.7, "HSE06, relaxed": -6.6}, "range_in_decades": 3.9, "H's_rate_over_D's": 4.0}, "250 °C": {"prefactor_THz": 130.0, "log10_of_the_rate_per_second": {"r²SCAN": -0.5, "HSE06": -1.0, "DD-PBE0": -1.4, "HISS": -3.2, "HSE06, relaxed": -1.0}, "range_in_decades": 2.8, "H's_rate_over_D's": 2.1}, "400 °C": {"prefactor_THz": 93.0, "log10_of_the_rate_per_second": {"r²SCAN": 2.6, "HSE06": 2.2, "DD-PBE0": 1.9, "HISS": 0.5, "HSE06, relaxed": 2.2}, "range_in_decades": 2.2, "H's_rate_over_D's": 1.7}}}, {"hop": "from H on metal to a hydroxyl", "saddles_on_the_way": 1, "H_moves_Å": [2.36], "film's_change": {"furthest_move": "In by 0.41 Å", "bonds_broken": "1 Zn–O"}, "saddle": {"its_unstable_mode_moves_most": "H", "hydrogen": [{"nearest_O_Å": 1.467, "its_metals": "Zn at 1.71 Å (3 O)", "Bader_charge_e": 0.0}], "atoms_within_3.5_Å_of_the_moving_H_xyz": "H 0.00 0.00 0.00; O 0.65 -0.44 1.24; Zn -1.34 -0.66 -0.83; Ga 0.67 1.36 1.69; In -0.33 2.26 -1.14; O 1.30 2.28 0.26; O -2.66 -0.75 0.59; O -0.71 -2.51 -1.16; O -1.04 1.97 2.01; Ga 0.23 -1.55 2.74; In 0.32 -3.42 0.36", "imaginary_wavenumber_cm⁻¹": 1253}, "end": {"hydrogen_is": "a hydroxyl", "hydrogen": [{"nearest_O_Å": 0.972, "next_O_Å": 2.65, "between_those_O_Å": 3.49, "nearest_O's_metals": "Ga at 1.90 Å (4 O), Ga at 2.07 Å (6 O)", "Bader_charge_e": 0.55}], "trapped_electrons": {"of_the_highest_filled_level": "In with 4 O has 21% (and gains 0.61 e), Zn with 3 O has 17% (and gains 0.45 e)", "closest_of_those_metals": "In–Zn at 2.90 Å, against 3.51 in the perfect film"}}, "end_over_the_start_eV": {"r²SCAN": 0.51, "HSE06": 0.5, "DD-PBE0": 0.53, "HISS": 0.68, "HSE06, relaxed": 0.49}, "barrier_eV": {"r²SCAN": 1.55, "HSE06": 1.69, "DD-PBE0": 1.75, "HISS": 1.97, "HSE06, relaxed": 1.68}, "barrier's_range_across_methods": {"eV": 0.42, "percent_of_their_mean": 24}, "zero-point_change_eV": -0.07, "rates": {"100 °C": {"prefactor_THz": 300.0, "log10_of_the_rate_per_second": {"r²SCAN": -6.4, "HSE06": -8.4, "DD-PBE0": -9.2, "HISS": -12.1, "HSE06, relaxed": -8.2}, "range_in_decades": 5.7, "H's_rate_over_D's": 3.4}, "250 °C": {"prefactor_THz": 110.0, "log10_of_the_rate_per_second": {"r²SCAN": -0.9, "HSE06": -2.3, "DD-PBE0": -2.8, "HISS": -4.9, "HSE06, relaxed": -2.2}, "range_in_decades": 4.0, "H's_rate_over_D's": 2.0}, "400 °C": {"prefactor_THz": 75.0, "log10_of_the_rate_per_second": {"r²SCAN": 2.3, "HSE06": 1.2, "DD-PBE0": 0.8, "HISS": -0.9, "HSE06, relaxed": 1.3}, "range_in_decades": 3.1, "H's_rate_over_D's": 1.7}}}]}], "note_on_the_runs": "A run of rough relaxations has up to four, with the time of all and the steps of the longest.", "run_times": ["rough r²SCAN relaxations of a search, in our DFT code, 9 runs (168 atoms): 329 to 512 s each on 8 vCPUs (AMD EPYC, Intel Xeon).", "rough r²SCAN bands, with their saddles and descents, in our DFT code, 28 runs (168 atoms): 159 to 2,360 s each on 8 vCPUs (AMD EPYC, Intel Xeon).", "r²SCAN saddle search and single point, in our DFT code, 3 runs (168 atoms): 251 to 321 s each on 8 vCPUs (AMD EPYC).", "single points in HSE06, DD-PBE0, HISS, with the search for lower states, in our DFT code, 6 runs (168 atoms): 40 to 68 s each on one H200.", "HSE06 saddle search and single point, in our DFT code, 3 runs (168 atoms): 27 to 37 s each on one H200.", "r²SCAN relaxation and single point, in our DFT code, 3 runs (168 atoms): 180 to 407 s each on 8 vCPUs (AMD EPYC, Intel Xeon).", "HSE06 relaxation and single point, in our DFT code, 3 runs (168 atoms): 21 to 28 s each on one H200.", "the whole cell's rough r²SCAN force constants, by finite differences, in our DFT code, 4 runs (168 atoms): 174 to 185 s each on one H200.", "single point with r²SCAN, then the RPA, in our DFT code, 2 runs (168 atoms): 88 to 90 s each on one H200."]}